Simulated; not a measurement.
{"material": "I4/mmm Sr₄As₂O(001) on I-42d MgGeAs₂(110)", "family": "junctions of semiconductors and insulators", "design": {"substrate": "MgGeAs2", "film": "Sr4As2O", "fit": 1}, "method": "One abrupt interface between two stoichiometric slabs in vacuum, at 0 K, with the film strained to the substrate. Indices are on the axes of each space group's standard setting. Each crystal was relaxed beforehand in r²SCAN+rVV10 in VASP. The learned potential PET-MAD ranked its faces and endings, and with D3 chose the arrangement, and but for magnetic metals and some other magnets set the film's thinning and inner displacements and each slab's far face, which DFT holds as they are. r²SCAN+rVV10 in our DFT code (PAW, 480 eV, dipole correction) relaxed up to 6 Å on each side of the interface, and the same atoms of each slab alone, for up to three pairs of endings. The values are those of the pair with the highest work of separation less the cost of its two cuts, which is the potential's less what the bare slabs gain in DFT. Band edges are those of the unstrained bulk crystals in HSE06, plus any spin–orbit shift from r²SCAN in VASP, lined up by the atoms' potentials in each slab's middle, and followed to the interface along any field there.", "check_against_measurements": {"summary": "The valence offsets were compared with published measurements on 103 pairs, whatever face was measured, and the conduction offsets on 40, many of them derived from measured gaps. They were 0.91 and 0.93 eV off (root mean square). Half of the valence offsets were within 0.38 eV, but 19 missed by over 1 eV, and the worst by 3.9 eV. Sorted afterwards, those with a face that is said to be made neutral by a partly filled plane, or with a warning of a field, did no better than predicting no change, and those with a gap of over 6 eV were about 1.2 eV off. The work and the dipole are unchecked. About a fifth of the library was added after this comparison: most of its magnets, ordered alloys and semimetals, every crystal of over 24 atoms, and those with Pr, Nd or a noble gas.", "properties": {"valence offset": {"bar": "missed, with a mean error in a change of 0.92 eV, against a bar of 0.35 and 1.76 for predicting no change", "least_change_taken_as_resolved": "0.95 eV"}, "conduction offset": {"bar": "missed, with a mean error in a change of 0.70 eV, against a bar of 0.35 and 1.42 for predicting no change", "least_change_taken_as_resolved": "0.95 eV"}}}, "known_limit": "Our DFT code often warns that a k-mesh, which is shifted off Γ, lacks the crystal's symmetry. For 107 bulk crystals with that warning, the HSE06 gaps were within 0.1 eV of VASP's. Its effect on the slabs is untested.", "warnings": ["Nothing tests how far the two crystals would react in time, or whether this interface could be grown. Other faces, endings or oxygen contents can give very different values."], "caution": "Some of these results are doubtful; see the notes after them.", "substrate": {"formula": "MgGeAs2", "space_group": "I-42d", "lattice_lengths_A": [5.944, 5.944, 11.071], "face": "(110)", "cells_in_the_ending": 1, "outer_planes_before_relaxing": "MgGeAs₂, MgGeAs₂ at 2.2 Å", "on_the_relaxed_bare_face": "each element's outermost atom lies at a depth of 0.0 Å for As, 0.8 Å for Mg and 0.9 Å for Ge", "hse06_gap_eV": 1.51, "r2scan_rvv10_gap_without_spin_orbit_coupling_eV": 1.25, "spin_orbit_coupling_included": true, "bare_ionisation_energy_eV": 5.35, "bare_electron_affinity_eV": 3.83}, "film": {"formula": "Sr4As2O", "space_group": "I4/mmm", "lattice_lengths_A": [4.839, 4.839, 16.302], "face": "(001)", "cells_in_the_ending": 1, "outer_planes_before_relaxing": "Sr, As at 0.6 Å, Sr₂O at 2.8 Å", "on_the_relaxed_bare_face": "each element's outermost atom lies at a depth of 0.0 Å for Sr, 0.5 Å for As and 2.5 Å for O", "note": "The lattice lengths are the unstrained crystal's, and the bare levels the strained film's.", "hse06_gap_eV": 1.75, "r2scan_rvv10_gap_without_spin_orbit_coupling_eV": 1.52, "spin_orbit_coupling_included": true, "bare_ionisation_energy_eV": 3.79, "bare_electron_affinity_eV": 2.05}, "fit": "6 cells of Sr₄As₂O(001) on 3 of MgGeAs₂(110), with [1-10] along [1-11], in 139.6 Å² and 258 atoms; the film is strained by +3.5% and −4.0% in the plane and +0.4% along its normal", "values": {"valence_offset_eV": 0.1, "conduction_offset_eV": 0.34, "work_of_separation_J_per_m2": 0.8, "shortest_distance_across_A": 2.33, "interface_dipole_eV": -1.45, "alignment": "between types I and II, as the two valence edges are nearly level"}, "standard_errors": {}, "definitions": {"valence_offset_eV": "The film's valence edge less the substrate's.", "conduction_offset_eV": "The film's conduction edge less the substrate's.", "work_of_separation_J_per_m2": "The energy to part the interface into two relaxed slabs, with the film still strained.", "shortest_distance_across_A": "The shortest distance between an atom of the substrate and one of the film.", "interface_dipole_eV": "How far joining raises the film's levels against the substrate's, from where a common vacuum level puts them."}, "search": ["the learned potential PET-MAD, with D3's dispersion, relaxed 32 placings, and has a work of separation of 0.85 J/m² for this one", "MgGeAs₂ ends, before relaxing and in one cell of its face, in MgGeAs₂, MgGeAs₂ at 2.2 Å", "Sr₄As₂O ends, before relaxing and in one cell of its face, in Sr, As at 0.6 Å, Sr₂O at 2.8 Å"], "other_endings": [], "bonding": "shortest distance across 2.33 Å (As–Ge, the film's atom first); contacts within 1.17 times their covalent radii and 0.7 Å of both atoms' shortest: As–Ge 1.4 per nm² at 2.33–2.63 Å, As–As 0.7 per nm² at 2.48 Å, As–Mg 0.7 per nm² at 2.65 Å, Sr–As 8.6 per nm² at 2.93–3.51 Å, Sr–Mg 1.4 per nm² at 3.37–3.65 Å, Sr–Ge 1.4 per nm² at 3.39–3.62 Å", "structure": {"cell_A": [[6.95, 0.0, 0.0], [1.351, 20.085, 0.0], [0.0, 0.0, 60.48]], "symbols": "As Mg Ge As As Mg Ge As As Mg Ge As As Mg Ge As As Mg Ge As As Mg Ge As As Mg Ge As As Mg Ge As As Mg Ge As As Mg Ge As As Mg Ge As As Mg Ge As As Mg Ge As As Mg Ge As As Mg Ge As As Mg Ge As As Mg Ge As As Mg Ge As As Mg Ge As As Mg Ge As As Mg Ge As As Mg Ge As As Mg Ge As As Mg Ge As As Mg Ge As As Mg Ge As As Mg Ge As As Mg Ge As As Mg Ge As As Mg Ge As As Mg Ge As As Mg Ge As As Mg Ge As Sr As Sr Sr O As Sr Sr As Sr Sr O As Sr Sr As Sr Sr O As Sr Sr As Sr Sr O As Sr Sr As Sr Sr O As Sr Sr As Sr Sr O As Sr Sr As Sr Sr O As Sr Sr As Sr Sr O As Sr Sr As Sr Sr O As Sr Sr As Sr Sr O As Sr Sr As Sr Sr O As Sr Sr As Sr Sr O As Sr Sr As Sr Sr O As Sr Sr As Sr Sr O As Sr Sr As Sr Sr O As Sr Sr As Sr Sr O As Sr Sr As Sr Sr O As Sr Sr As Sr Sr O As Sr", "substrate_atoms": 132, "positions_from_the_learned_potential_A": [[2.47, 0.64, 7.37], [2.82, 3.09, 8.15], [5.57, 6.54, 8.24], [5.22, 4.19, 7.74], [5.89, 0.88, 9.75], [1.56, 6.7, 9.77], [6.04, 3.31, 9.86], [1.39, 4.11, 10.03], [4.88, 4.09, 11.88], [5.07, 6.69, 12.0], [2.56, 3.35, 12.01], [2.45, 0.91, 12.07], [1.5, 4.27, 14.0], [6.02, 3.35, 14.1], [1.61, 6.7, 14.1], [5.79, 0.75, 14.2], [2.31, 0.75, 16.1], [2.54, 3.35, 16.2], [5.08, 6.7, 16.2], [4.98, 4.27, 16.3], [5.91, 0.92, 18.2], [1.61, 6.7, 18.3], [6.02, 3.35, 18.3], [1.38, 4.1, 18.41], [4.85, 4.1, 20.3], [5.08, 6.7, 20.4], [2.54, 3.35, 20.4], [2.44, 0.92, 20.51], [1.5, 4.27, 22.4], [6.02, 3.35, 22.51], [1.61, 6.7, 22.51], [5.79, 0.75, 22.61], [2.34, 0.76, 24.52], [2.42, 3.43, 24.79], [5.14, 6.61, 24.55], [4.94, 4.2, 24.7], [6.12, 0.88, 26.7], [2.02, 6.71, 26.22], [6.27, 3.33, 26.56], [1.46, 4.37, 27.18], [5.5, 4.02, 28.71], [1.64, 19.94, 29.03], [3.59, 3.01, 29.52], [2.66, 1.01, 28.79], [0.6, 7.33, 7.37], [0.95, 9.78, 8.15], [3.71, 13.23, 8.24], [3.35, 10.88, 7.74], [4.02, 7.57, 9.75], [6.64, 13.4, 9.77], [4.17, 10.01, 9.86], [6.47, 10.81, 10.03], [3.02, 10.78, 11.88], [3.21, 13.38, 12.0], [0.7, 10.05, 12.01], [0.58, 7.61, 12.07], [6.59, 10.96, 14.0], [4.15, 10.04, 14.1], [6.69, 13.39, 14.1], [3.92, 7.45, 14.2], [7.39, 7.45, 16.1], [0.68, 10.04, 16.2], [3.22, 13.39, 16.2], [3.11, 10.96, 16.3], [4.04, 7.61, 18.2], [6.69, 13.39, 18.3], [4.15, 10.04, 18.3], [6.46, 10.8, 18.41], [2.99, 10.8, 20.3], [3.22, 13.39, 20.4], [0.68, 10.04, 20.4], [0.57, 7.61, 20.51], [6.59, 10.96, 22.4], [4.15, 10.04, 22.51], [6.69, 13.39, 22.51], [3.92, 7.45, 22.61], [7.38, 7.53, 24.39], [7.57, 10.14, 24.66], [3.16, 13.36, 24.62], [3.11, 10.91, 24.7], [4.42, 7.52, 26.71], [6.52, 13.3, 26.59], [4.25, 9.99, 26.66], [6.54, 10.67, 27.03], [2.92, 10.44, 28.64], [6.54, 6.3, 28.02], [1.17, 8.86, 27.83], [6.96, 7.95, 29.99], [5.69, 14.02, 7.37], [6.03, 16.48, 8.15], [1.84, 19.93, 8.24], [1.49, 17.58, 7.74], [2.16, 14.27, 9.75], [3.42, 0.01, 9.77], [2.31, 16.7, 9.86], [4.61, 17.5, 10.03], [8.1, 17.48, 11.88], [8.29, 20.08, 12.0], [5.78, 16.74, 12.01], [5.67, 14.3, 12.07], [4.72, 17.66, 14.0], [2.28, 16.74, 14.1], [4.83, 20.08, 14.1], [2.05, 14.14, 14.2], [5.53, 14.14, 16.1], [5.76, 16.74, 16.2], [1.35, 20.08, 16.2], [1.24, 17.66, 16.3], [2.18, 14.31, 18.2], [4.83, 20.08, 18.3], [2.28, 16.74, 18.3], [4.59, 17.49, 18.41], [8.07, 17.49, 20.3], [1.35, 20.08, 20.4], [5.76, 16.74, 20.4], [5.65, 14.31, 20.51], [4.72, 17.66, 22.4], [2.28, 16.74, 22.51], [4.83, 20.08, 22.51], [2.05, 14.14, 22.61], [5.44, 14.19, 24.46], [5.56, 16.81, 24.8], [1.37, 20.05, 24.62], [8.06, 17.63, 24.65], [1.96, 14.26, 26.55], [3.63, 0.01, 26.67], [2.05, 16.7, 26.69], [4.3, 17.52, 27.18], [7.65, 17.4, 28.59], [2.77, 13.25, 28.81], [5.47, 16.3, 29.03], [5.36, 13.9, 28.76], [4.35, 6.75, 53.11], [0.87, 6.74, 52.57], [6.2, 8.41, 50.4], [5.97, 5.07, 50.33], [4.35, 6.74, 50.52], [0.87, 6.74, 48.09], [4.35, 6.74, 47.48], [0.87, 6.74, 44.97], [4.35, 6.74, 44.37], [5.97, 5.07, 42.14], [6.2, 8.42, 42.14], [0.87, 6.74, 42.14], [4.35, 6.74, 39.91], [0.87, 6.74, 39.3], [4.35, 6.74, 36.79], [0.87, 6.74, 36.19], [6.32, 8.36, 33.87], [5.92, 5.1, 33.65], [4.39, 6.74, 34.29], [1.25, 6.53, 31.59], [3.8, 7.88, 30.1], [4.8, 13.45, 53.11], [1.32, 13.43, 52.57], [6.65, 15.11, 50.4], [6.42, 11.76, 50.33], [4.8, 13.44, 50.52], [1.32, 13.44, 48.09], [4.8, 13.44, 47.48], [1.32, 13.44, 44.97], [4.8, 13.44, 44.37], [6.42, 11.76, 42.14], [6.65, 15.11, 42.14], [1.32, 13.44, 42.14], [4.8, 13.44, 39.91], [1.32, 13.44, 39.3], [4.8, 13.44, 36.79], [1.32, 13.44, 36.19], [6.73, 15.07, 33.98], [6.4, 11.64, 34.08], [4.88, 13.49, 34.11], [1.55, 13.55, 31.66], [4.71, 13.47, 31.57], [1.1, 10.1, 53.11], [4.57, 10.09, 52.57], [2.95, 11.76, 50.4], [2.72, 8.42, 50.33], [1.1, 10.09, 50.52], [4.57, 10.09, 48.09], [1.1, 10.09, 47.48], [4.57, 10.09, 44.97], [1.1, 10.09, 44.37], [2.72, 8.42, 42.14], [2.95, 11.76, 42.14], [4.57, 10.09, 42.14], [1.1, 10.09, 39.91], [4.57, 10.09, 39.3], [1.1, 10.09, 36.79], [4.57, 10.09, 36.19], [2.88, 11.71, 34.02], [2.86, 8.48, 33.83], [1.15, 10.05, 34.36], [4.67, 10.3, 31.96], [7.06, 11.08, 30.11], [3.9, 0.06, 53.11], [0.42, 0.04, 52.57], [5.75, 1.72, 50.4], [6.87, 18.46, 50.33], [3.9, 0.05, 50.52], [0.42, 0.05, 48.09], [3.9, 0.05, 47.48], [0.42, 0.05, 44.97], [3.9, 0.05, 44.37], [6.87, 18.46, 42.14], [5.75, 1.72, 42.14], [0.42, 0.05, 42.14], [3.9, 0.05, 39.91], [0.42, 0.05, 39.3], [3.9, 0.05, 36.79], [0.42, 0.05, 36.19], [5.71, 1.75, 34.04], [6.88, 18.46, 34.0], [3.85, 0.01, 34.05], [0.25, 0.01, 31.78], [5.33, 20.01, 31.24], [1.55, 16.79, 53.11], [5.02, 16.78, 52.57], [3.4, 18.46, 50.4], [3.17, 15.11, 50.33], [1.55, 16.79, 50.52], [5.02, 16.78, 48.09], [1.55, 16.79, 47.48], [5.02, 16.79, 44.97], [1.55, 16.79, 44.37], [3.17, 15.11, 42.14], [3.4, 18.46, 42.14], [5.02, 16.79, 42.14], [1.55, 16.78, 39.91], [5.02, 16.79, 39.3], [1.55, 16.79, 36.79], [5.03, 16.79, 36.19], [3.37, 18.49, 34.0], [3.18, 15.08, 34.16], [1.58, 16.79, 34.01], [5.07, 16.79, 31.61], [1.76, 16.7, 31.26], [0.65, 3.4, 53.11], [4.12, 3.39, 52.57], [2.5, 5.07, 50.4], [2.27, 1.72, 50.33], [0.65, 3.4, 50.52], [4.12, 3.39, 48.09], [0.65, 3.4, 47.48], [4.12, 3.4, 44.97], [0.65, 3.4, 44.37], [2.27, 1.72, 42.14], [2.5, 5.07, 42.14], [4.12, 3.4, 42.14], [0.64, 3.39, 39.91], [4.12, 3.4, 39.3], [0.65, 3.4, 36.79], [4.12, 3.4, 36.19], [2.47, 5.14, 34.03], [2.17, 1.73, 33.99], [0.57, 3.43, 34.19], [3.89, 3.21, 31.9], [0.7, 3.16, 30.71]], "relaxed_positions_A": [[2.47, 0.64, 7.37], [2.82, 3.09, 8.15], [5.57, 6.54, 8.24], [5.22, 4.19, 7.74], [5.89, 0.88, 9.75], [1.56, 6.7, 9.77], [6.04, 3.31, 9.86], [1.39, 4.11, 10.03], [4.88, 4.09, 11.88], [5.07, 6.69, 12.0], [2.56, 3.35, 12.01], [2.45, 0.91, 12.07], [1.5, 4.27, 14.0], [6.02, 3.35, 14.1], [1.61, 6.7, 14.1], [5.79, 0.75, 14.2], [2.31, 0.75, 16.1], [2.54, 3.35, 16.2], [5.08, 6.7, 16.2], [4.98, 4.27, 16.3], [5.91, 0.92, 18.2], [1.61, 6.7, 18.3], [6.02, 3.35, 18.3], [1.38, 4.1, 18.41], [4.85, 4.1, 20.3], [5.08, 6.7, 20.4], [2.54, 3.35, 20.4], [2.44, 0.92, 20.51], [1.5, 4.27, 22.4], [6.02, 3.35, 22.51], [1.61, 6.7, 22.51], [5.79, 0.75, 22.61], [2.35, 0.75, 24.53], [2.39, 3.44, 24.82], [5.14, 6.6, 24.54], [4.91, 4.19, 24.66], [6.16, 0.89, 26.75], [2.0, 6.73, 26.21], [6.2, 3.36, 26.55], [1.37, 4.41, 27.16], [5.29, 4.21, 28.62], [1.66, 19.89, 29.13], [3.9, 2.75, 29.66], [2.57, 1.17, 28.67], [0.6, 7.33, 7.37], [0.95, 9.78, 8.15], [3.71, 13.23, 8.24], [3.35, 10.88, 7.74], [4.02, 7.57, 9.75], [6.64, 13.4, 9.77], [4.17, 10.01, 9.86], [6.47, 10.81, 10.03], [3.02, 10.78, 11.88], [3.21, 13.38, 12.0], [0.7, 10.05, 12.01], [0.58, 7.61, 12.07], [6.59, 10.96, 14.0], [4.15, 10.04, 14.1], [6.69, 13.39, 14.1], [3.92, 7.45, 14.2], [7.39, 7.45, 16.1], [0.68, 10.04, 16.2], [3.22, 13.39, 16.2], [3.11, 10.96, 16.3], [4.04, 7.61, 18.2], [6.69, 13.39, 18.3], [4.15, 10.04, 18.3], [6.46, 10.8, 18.41], [2.99, 10.8, 20.3], [3.22, 13.39, 20.4], [0.68, 10.04, 20.4], [0.57, 7.61, 20.51], [6.59, 10.96, 22.4], [4.15, 10.04, 22.51], [6.69, 13.39, 22.51], [3.92, 7.45, 22.61], [7.37, 7.53, 24.37], [7.58, 10.13, 24.65], [3.16, 13.36, 24.62], [3.11, 10.92, 24.69], [4.41, 7.52, 26.7], [6.54, 13.3, 26.59], [4.26, 9.98, 26.63], [6.54, 10.67, 27.01], [2.91, 10.44, 28.59], [6.57, 6.42, 28.03], [1.15, 8.88, 27.8], [6.96, 8.02, 30.06], [5.69, 14.02, 7.37], [6.03, 16.48, 8.15], [1.84, 19.93, 8.24], [1.49, 17.58, 7.74], [2.16, 14.27, 9.75], [3.42, 0.01, 9.77], [2.31, 16.7, 9.86], [4.61, 17.5, 10.03], [8.1, 17.48, 11.88], [8.29, 20.08, 12.0], [5.78, 16.74, 12.01], [5.67, 14.3, 12.07], [4.72, 17.66, 14.0], [2.28, 16.74, 14.1], [4.83, 20.08, 14.1], [2.05, 14.14, 14.2], [5.53, 14.14, 16.1], [5.76, 16.74, 16.2], [1.35, 20.08, 16.2], [1.24, 17.66, 16.3], [2.18, 14.31, 18.2], [4.83, 20.08, 18.3], [2.28, 16.74, 18.3], [4.59, 17.49, 18.41], [8.07, 17.49, 20.3], [1.35, 20.08, 20.4], [5.76, 16.74, 20.4], [5.65, 14.31, 20.51], [4.72, 17.66, 22.4], [2.28, 16.74, 22.51], [4.83, 20.08, 22.51], [2.05, 14.14, 22.61], [5.45, 14.18, 24.46], [5.57, 16.8, 24.79], [1.38, 20.06, 24.63], [8.08, 17.64, 24.67], [1.98, 14.27, 26.56], [3.67, -0.03, 26.68], [2.08, 16.7, 26.7], [4.35, 17.48, 27.16], [7.66, 17.43, 28.57], [2.8, 13.23, 28.81], [5.49, 16.28, 29.06], [5.39, 13.88, 28.77], [4.34, 6.73, 53.13], [0.87, 6.72, 52.59], [6.19, 8.4, 50.42], [5.96, 5.05, 50.35], [4.34, 6.73, 50.54], [0.86, 6.73, 48.11], [4.34, 6.73, 47.5], [0.87, 6.73, 44.99], [4.34, 6.73, 44.39], [5.97, 5.05, 42.16], [6.19, 8.4, 42.16], [0.87, 6.73, 42.16], [4.34, 6.73, 39.93], [0.86, 6.73, 39.32], [4.34, 6.73, 36.81], [0.87, 6.73, 36.21], [6.29, 8.38, 33.95], [5.97, 5.12, 33.72], [4.37, 6.72, 34.32], [1.22, 6.51, 31.61], [3.77, 7.92, 30.12], [4.79, 13.43, 53.13], [1.32, 13.42, 52.59], [6.64, 15.09, 50.42], [6.41, 11.75, 50.35], [4.79, 13.42, 50.54], [1.31, 13.42, 48.11], [4.79, 13.42, 47.5], [1.32, 13.42, 44.99], [4.79, 13.42, 44.39], [6.42, 11.75, 42.16], [6.64, 15.1, 42.16], [1.32, 13.42, 42.16], [4.79, 13.42, 39.93], [1.31, 13.42, 39.32], [4.79, 13.42, 36.81], [1.32, 13.42, 36.21], [6.7, 15.06, 34.0], [6.41, 11.64, 34.09], [4.86, 13.47, 34.12], [1.54, 13.53, 31.67], [4.7, 13.45, 31.58], [1.09, 10.08, 53.13], [4.57, 10.07, 52.59], [2.94, 11.75, 50.42], [2.71, 8.4, 50.35], [1.09, 10.07, 50.54], [4.56, 10.07, 48.11], [1.09, 10.08, 47.5], [4.57, 10.08, 44.99], [1.09, 10.07, 44.39], [2.72, 8.4, 42.16], [2.94, 11.75, 42.16], [4.57, 10.08, 42.16], [1.09, 10.07, 39.93], [4.56, 10.08, 39.32], [1.09, 10.08, 36.81], [4.57, 10.07, 36.21], [2.89, 11.68, 34.04], [2.83, 8.45, 33.84], [1.14, 10.03, 34.38], [4.67, 10.28, 31.95], [7.08, 11.12, 30.12], [3.89, 0.04, 53.13], [0.42, 0.03, 52.59], [5.74, 1.7, 50.42], [6.86, 18.44, 50.35], [3.89, 0.03, 50.54], [0.41, 0.03, 48.11], [3.89, 0.03, 47.5], [0.42, 0.03, 44.99], [3.89, 0.03, 44.39], [6.87, 18.44, 42.16], [5.74, 1.71, 42.16], [0.42, 0.03, 42.16], [3.89, 0.03, 39.93], [0.41, 0.03, 39.32], [3.89, 0.03, 36.81], [0.42, 0.03, 36.21], [5.7, 1.75, 34.05], [6.88, 18.47, 34.03], [3.83, 0.0, 33.95], [0.25, 0.01, 31.77], [5.2, 19.95, 31.24], [1.54, 16.78, 53.13], [5.02, 16.76, 52.59], [3.39, 18.44, 50.42], [3.16, 15.09, 50.35], [1.54, 16.77, 50.54], [5.01, 16.77, 48.11], [1.54, 16.77, 47.5], [5.02, 16.77, 44.99], [1.54, 16.77, 44.39], [3.17, 15.1, 42.16], [3.39, 18.44, 42.16], [5.02, 16.77, 42.16], [1.54, 16.77, 39.93], [5.01, 16.77, 39.32], [1.54, 16.77, 36.81], [5.02, 16.77, 36.21], [3.37, 18.45, 34.02], [3.14, 15.05, 34.19], [1.56, 16.77, 33.98], [5.06, 16.76, 31.61], [1.71, 16.67, 31.28], [0.64, 3.39, 53.13], [4.12, 3.37, 52.59], [2.49, 5.05, 50.42], [2.26, 1.7, 50.35], [0.64, 3.38, 50.54], [4.11, 3.38, 48.11], [0.64, 3.38, 47.5], [4.12, 3.38, 44.99], [0.64, 3.38, 44.39], [2.27, 1.71, 42.16], [2.49, 5.05, 42.16], [4.12, 3.38, 42.16], [0.64, 3.38, 39.93], [4.11, 3.38, 39.32], [0.64, 3.38, 36.81], [4.12, 3.38, 36.21], [2.48, 5.11, 34.1], [2.13, 1.71, 33.99], [0.57, 3.42, 34.29], [3.9, 3.22, 31.94], [0.8, 3.39, 30.42]], "largest_force_eV_per_A": 0.079}, "notes_on_the_results": {"warnings": ["The joined cell has rearranged, moving an atom of Ge in MgGeAs₂ by 1.7 Å and an atom of Sr in Sr₄As₂O by 1.7 Å, and another search could end elsewhere.", "The crystals have begun to react or mix, and the values include that. These atoms have lost at least half of their shortest bonds to their own crystal, and are bonded to the other: 3 Sr of Sr₄As₂O (from O to As)."]}, "run_times": ["structure search with the learned potential PET-MAD and D3 (258 atoms): 644 s on 16 vCPUs (AMD EPYC).", "r²SCAN+rVV10 potentials and edges of a bulk crystal in our DFT code, 2 runs (7 to 8 atoms): 6 to 9 s each on 16 vCPUs (AMD EPYC, Intel Xeon).", "HSE06 band edges of a bulk crystal in our DFT code, 2 runs (7 to 8 atoms): 8 to 21 s each on 16 vCPUs (AMD EPYC).", "r²SCAN+rVV10 relaxation of a slab in our DFT code, 3 runs (126 to 258 atoms): 274 to 3,961 s each on 16 vCPUs (AMD EPYC, Intel Xeon).", "r²SCAN+rVV10 single point of a slab in our DFT code (258 atoms): 613 s on 60 vCPUs (Intel Xeon).", "r²SCAN+rVV10 single point of a slab in our DFT code, 2 runs (126 to 132 atoms): 298 to 322 s each on 16 vCPUs (Intel Xeon)."]}